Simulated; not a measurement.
{"formula": "Sc2Se5O13", "space_group": "P-1", "property": "Bader charges", "method": {"name": "r²SCAN+rVV10, with Bader's analysis of the density", "program": "our DFT code", "known_error": "In our tests on over 100 crystals, our DFT code's and VASP's mean charges of an element differed by 0.01 e in the median, and by about 0.3 e at most, in perchlorates, where our DFT code's match a calculation with all the electrons."}, "notes": ["Sites are numbered by element in the order of the structure's list, and are given only where an element's atoms differ by 0.05 e or more.", "A Bader charge is not an oxidation state: in a salt it's usually smaller, and in an alloy it also counts how the atoms share the space.", "Our own script averages the atoms' charges, and gives any maximum of the density on a bond between two like atoms of a non-metal or metalloid to those atoms.", "The remaining notes are on the crystal's structure and ground state.", "The gap in r²SCAN+rVV10 is typically 20 to 30% too narrow, by our tests."], "structure": {"cell": {"a": 6.5, "b": 8.195, "c": 10.257, "alpha": 89.05, "beta": 87.12, "gamma": 75.34}, "sites": [["Sc", "2i", 0.0046, 0.2555, 0.2574], ["Sc", "2i", 0.4467, 0.4703, 0.3129], ["Se", "2i", 0.1117, 0.3566, 0.6325], ["Se", "2i", 0.1686, 0.8081, 0.1475], ["Se", "2i", 0.2818, 0.3777, 0.0024], ["Se", "2i", 0.2897, 0.8692, 0.4961], ["Se", "2i", 0.4441, 0.9001, 0.7959], ["O", "2i", 0.0531, 0.3461, 0.0738], ["O", "2i", 0.0591, 0.8232, 0.5534], ["O", "2i", 0.069, 0.2571, 0.7851], ["O", "2i", 0.0856, 0.0125, 0.1822], ["O", "2i", 0.1246, 0.4982, 0.3779], ["O", "2i", 0.2352, 0.4937, 0.6973], ["O", "2i", 0.3092, 0.7476, 0.7881], ["O", "2i", 0.3307, 0.2195, 0.2795], ["O", "2i", 0.3412, 0.7377, 0.2653], ["O", "2i", 0.3452, 0.9883, 0.623], ["O", "2i", 0.3553, 0.4949, 0.1178], ["O", "2i", 0.4585, 0.1811, 0.0249], ["O", "2i", 0.4616, 0.6722, 0.5125]], "relaxed_in": "r²SCAN+rVV10", "starting_structure": "a guess, made by putting other elements into another crystal's structure, and relaxing or resizing it with learned potentials"}, "values": {"mean_charges_e": {"Sc": 2.18, "Se": 2.13, "O": -1.15}, "charges_of_unlike_sites_e": {"O1": -1.17, "O2": -1.18, "O3": -1.06, "O4": -1.18, "O5": -1.18, "O6": -1.19, "O7": -1.19, "O8": -1.19, "O9": -1.15, "O10": -1.08, "O11": -1.18, "O12": -1.07, "O13": -1.18}, "mean_basin_volumes_Å3": {"Sc": 8.4, "Se": 13.9, "O": 13.7}}, "ground_state": {"method": "r²SCAN+rVV10", "program": "our DFT code", "energy_above_hull_meV_per_atom": 0, "magnetic_order": "none"}, "run_times": {"this_property": ["Our DFT code, r²SCAN+rVV10 single point with Bader charges (40 atoms, 80 k-points): 51 s on 16 vCPUs (AMD EPYC)."]}}